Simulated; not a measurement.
{"property": "nucleation of a metal on a surface: a small cluster", "metal": "Ru", "atoms": 2, "substrate": "bare InP(110)", "series": ["Ru clusters on bare InP(110), by the number of atoms", "Clusters of 2 atoms on bare InP(110), by the metal", "Clusters of 2 Ru atoms, by the substrate"], "slab": "The slab was cut from the bulk crystal, with 5 atomic layers and a bare, relaxed back. The lowest 2 are held. Its cell has 60 atoms.", "method": "Plane-wave PAW DFT, with a dipole correction, a 2×2 k-mesh shifted off Γ and 0.03 eV of Gaussian smearing, from which the energies are extrapolated to none. r²SCAN+rVV10 (cutoff 450 eV) chose the structures. PBEsol (420 eV) and rev-vdW-DF2 (420 eV) relaxed those again wherever they give a value, with no wider search. All are on r²SCAN+rVV10's lattice. HSE06+D3(BJ) (420 eV) gives single points on r²SCAN+rVV10's structures. In the DFT code each final energy had a search for lower electronic states with collinear spins, which doesn't try every magnetic order. There is no spin–orbit, zero-point or thermal term, and no vibrations were calculated. The free atom is in each method's lowest state, which needn't be the real atom's.", "search": "The learned potentials PET-MAD-S v1.6.0 and PET-OMat-S v1.0.0 (with D3) and a third one relaxed 486 random, grown and altered starts, some of them as deep as the lone adatom, and any that split or came within 4.3 Å of its periodic image was dropped. r²SCAN+rVV10 at 450 eV on a 1×1 k-mesh shifted off Γ began to relax 16 of their low structures, and went on with 5, of which 1 had the full settings. A potential also chose some of the relaxations' steps, but every structure here ends on DFT's own forces (at most 0.06 eV/Å, or 0.08 in the other relaxed methods). The lone adatom was relaxed from a structure that another search had found.", "definitions": "On the learned potentials most of this metal's clusters break bonds of this surface, so flat and heaped ones aren't compared. The energies are of the lowest structure that was met by relaxing clusters onto the surface, and include any reaction, so the binding against free atoms is only a lower bound. A positive binding is a gain.", "known_errors": "This method missed our own marks against measurements. In r²SCAN+rVV10, dimers' binding on metals had a median error of 47% (0.09 eV; always guessing the measured median gives 34%), too strong in 6 of 14, with the right sign in 10 of 11 changes over 0.1 eV. Lone atoms' binding, nearly all on metals, had a median error of 26% (0.53 eV; always guessing the measured median gives 15%), too strong in 21 of 26, with the right sign in 48 of 62 changes over 0.1 eV. Whether the flat cluster of six is the lower gave the observed wetting in 50 of 59 pairs, and wrongly said 'wets' in 9 and 'does not wet' in 0, while guessing that metals alone are wetted gets 50. No nitride, silica or passivated face was among these. A search of twice the effort from another seed, on 5 random pairs of this sort, ended over 0.1 eV lower for 3 of 10 structures and as much higher for 1 (by at most 0.6 eV, or 4% of that one's binding against free atoms).", "doubts": ["Some of these results are doubtful; see the notes after them."], "energies_eV": {"binding per atom, against lone adatoms": {"r²SCAN+rVV10": 0.3, "PBEsol": 0.4, "rev-vdW-DF2": 0.02, "HSE06+D3(BJ)": 0.2}, "energy per atom over the bulk metal": {"r²SCAN+rVV10": 1.48, "PBEsol": 1.23, "rev-vdW-DF2": 1.34}, "binding per atom, against free atoms": {"r²SCAN+rVV10": 5.19, "PBEsol": 6.53, "rev-vdW-DF2": 5.82, "HSE06+D3(BJ)": 4.56}}, "agreement_on_the_sign": {"binding per atom, against lone adatoms": "too close to tell, as a value is within 0.04 eV of zero"}, "structures_in_r²SCAN+rVV10": {"surface_cell_ang": [[12.49, 0.0], [0.0, 11.77]], "lowest": {"shape": "a line", "distances_between_neighbours_ang": [2.75], "each_atom's_nearest_in_the_slab_ang": ["P 2.15, P 2.30", "P 2.20, P 2.27, P 2.45"], "heights_over_the_clean_slab's_highest_atom_but_H_ang": [-0.47, -0.62], "slab_bonds_parted": {"In–P": 2}, "largest_move_of_a_slab_atom_but_H_ang": 2.26, "bader_charge_e": -0.48, "atoms'_Hirshfeld_moments_muB": [0.0, 0.0], "moment_of_the_cell_muB": 0.0, "highest_filled_and_lowest_empty_level_on_the_mesh_from_the_vacuum_eV": [-4.95, -3.95], "binding_within_the_cluster_lifted_off_and_frozen_eV": 1.76, "binding_of_that_frozen_cluster_to_the_slab_eV": 8.63, "distance_to_its_periodic_image_ang": 9.6, "atoms_from_its_middle_ang": ["Ru 0.79 1.13 0.07", "Ru -0.79 -1.13 -0.07"], "nearest_slab_atoms_ang": ["P 0.60 -0.47 1.50", "P -0.79 0.62 -1.52", "P -2.90 -2.13 0.65", "P 1.25 3.51 0.62", "In -1.21 2.65 0.45", "In -0.99 -3.68 -0.28", "In 1.51 -1.53 -1.42", "In 3.35 2.05 0.01", "In -2.93 -1.06 -1.79", "P 3.35 0.30 -1.84"]}}, "states_in_HSE06+D3(BJ)": {"lowest": {"moment_of_the_cell_muB": 0.0, "highest_filled_and_lowest_empty_level_on_the_mesh_from_the_vacuum_eV": [-5.12, -3.72]}, "clean slab": {"band_edges_from_the_vacuum_on_a_2x2_mesh_through_Gamma_eV": [-5.6, -3.9]}}, "lone_adatom": {"binding_against_the_free_atom_eV": {"r²SCAN+rVV10": 4.9, "PBEsol": 6.13, "rev-vdW-DF2": 5.79, "HSE06+D3(BJ)": 4.35}, "in_r²SCAN+rVV10": {"each_atom's_nearest_in_the_slab_ang": ["P 2.23, P 2.25, P 2.25"], "heights_over_the_clean_slab's_highest_atom_but_H_ang": [-0.45], "slab_bonds_parted": {"In–P": 3}, "largest_move_of_a_slab_atom_but_H_ang": 3.24, "bader_charge_e": -0.06, "atoms'_Hirshfeld_moments_muB": [0.0], "moment_of_the_cell_muB": 0.0, "highest_filled_and_lowest_empty_level_on_the_mesh_from_the_vacuum_eV": [-4.74, -4.0]}}, "free_atom's_unpaired_electrons": {"r²SCAN+rVV10": 4.0, "PBEsol": 4.0, "rev-vdW-DF2": 4.0, "HSE06+D3(BJ)": 4.0}, "bulk_metal_cohesive_energy_eV": {"r²SCAN+rVV10": 6.67, "PBEsol": 7.77, "rev-vdW-DF2": 7.16}, "clean_slab_in_r²SCAN+rVV10": {"band_edges_from_the_vacuum_on_a_2x2_mesh_through_Gamma_eV": [-5.41, -4.07]}, "notes_on_the_results": {"doubts": ["Under the lowest cluster, a slab atom over 4.5 Å away moved by 0.6 Å, so its energy may include a change of the surface itself.", "An atom of the lowest cluster lies 0.6 Å below the slab's highest atom but H, and so in the surface or a hollow of it.", "On the learned potentials, bonds of the slab parted under 78% of the clusters of four that were let down on it. Such structures are many, so a lower one may well have been missed, for the lone adatom too.", "The program questioned the state or energy of the lone adatom in HSE06+D3(BJ) (dispersion_reference_change)."]}, "run_times": ["relaxations with a learned potential, and not DFT, 3 runs (61 to 62 atoms): 6 to 14 s each on one shared H100.", "search for a cluster's structures on the learned potential PET-MAD-S v1.6.0, 2 runs (61 to 62 atoms): 154 to 697 s each on 8 vCPUs (AMD EPYC, Intel Xeon).", "search for a cluster's structures on the learned potential PET-OMat-S v1.0.0, 2 runs (61 to 62 atoms): 133 to 547 s each on 8 vCPUs (AMD EPYC, Intel Xeon).", "r²SCAN+rVV10 points of a first look at a cluster, in the DFT code, 7 runs (61 to 62 atoms): 175 to 598 s each on 8 vCPUs (AMD EPYC, Intel Xeon).", "r²SCAN+rVV10 points of a first look at a cluster (first steps chosen on PET-MAD-S v1.6.0, corrected to them), in the DFT code, 3 runs (61 to 62 atoms): 221 to 390 s each on 8 vCPUs (AMD EPYC, Intel Xeon).", "r²SCAN+rVV10 points of a first look at a cluster (first steps chosen on PET-OMat-S v1.0.0, corrected to them), in the DFT code, 6 runs (61 to 62 atoms): 193 to 498 s each on 8 vCPUs (Intel Xeon).", "r²SCAN+rVV10 points that relax a cluster, in the DFT code, 2 runs (61 to 62 atoms): 41 to 52 s each on 8 vCPUs (AMD EPYC).", "r²SCAN+rVV10 points that relax a cluster (first steps chosen on PET-OMat-S v1.0.0, corrected to them), in the DFT code, 2 runs (61 to 62 atoms): 110 to 113 s each on 8 vCPUs (AMD EPYC).", "r²SCAN+rVV10 points that relax a cluster (first steps chosen on PET-MAD-S v1.6.0, corrected to them), in the DFT code, 2 runs (61 to 62 atoms): 122 to 304 s each on 8 vCPUs (Intel Xeon).", "r²SCAN+rVV10 points that relax a cluster, with the search for lower states (first steps chosen on PET-OMat-S v1.0.0, corrected to them), in the DFT code, 2 runs (61 to 62 atoms): 303 to 372 s each on 16 vCPUs (AMD EPYC, Intel Xeon).", "search for a cluster's structures at the lone adatom's depth, on the learned potential PET-MAD-S v1.6.0, 2 runs (62 atoms): 149 to 230 s each on 16 vCPUs (AMD EPYC).", "search for a cluster's structures at the lone adatom's depth, on the learned potential PET-OMat-S v1.0.0, 2 runs (62 atoms): 77 to 88 s each on 16 vCPUs (AMD EPYC, Intel Xeon).", "r²SCAN+rVV10 points of a first look at a cluster (first steps chosen on PET-MAD-S v1.6.0, corrected to them), in the DFT code, 4 runs (62 atoms): 22 to 47 s each on one H100.", "r²SCAN+rVV10 points of a first look at a cluster (first steps chosen on PET-OMat-S v1.0.0, corrected to them), in the DFT code, 4 runs (62 atoms): 25 to 42 s each on one H100.", "r²SCAN+rVV10 points that relax a cluster (first steps chosen on PET-MAD-S v1.6.0, corrected to them), in the DFT code, 2 runs (62 atoms): 22 to 24 s each on one H100.", "PBEsol points that relax a cluster, with the search for lower states (first steps chosen on PET-OMat-S v1.0.0, corrected to them), in the DFT code, 2 runs (61 to 62 atoms): 180 to 225 s each on 16 vCPUs (AMD EPYC, Intel Xeon).", "rev-vdW-DF2 points that relax a cluster, with the search for lower states (first steps chosen on PET-OMat-S v1.0.0, corrected to them), in the DFT code, 2 runs (61 to 62 atoms): 122 to 308 s each on 16 vCPUs (AMD EPYC, Intel Xeon).", "HSE06+D3(BJ) single point of a cluster on its slab, with the search for lower states, in the DFT code, 2 runs (61 to 62 atoms): 38 to 44 s each on one H200.", "r²SCAN+rVV10 single points of a cluster lifted off its slab, with the search for lower states, in the DFT code (2 atoms): 158 s on 8 vCPUs (AMD EPYC).", "r²SCAN+rVV10 relaxation of a clean slab (60 atoms): 79 s on 16 vCPUs (AMD EPYC).", "test of whether clusters break a slab's bonds, on the learned potential PET-MAD-S v1.6.0 (64 atoms): 191 s on 4 vCPUs (Intel Xeon).", "test of whether clusters break a slab's bonds, on the learned potential PET-OMat-S v1.0.0 (64 atoms): 132 s on 4 vCPUs (Intel Xeon).", "drawing of a cluster's random starts, 5 runs (61 to 63 atoms): 2 to 3 s each on 4 vCPUs (AMD EPYC).", "PBEsol relaxation of a clean slab, 2 runs (60 atoms): 11 to 75 s each on 16 vCPUs (AMD EPYC).", "rev-vdW-DF2 relaxation of a clean slab, 2 runs (60 atoms): 16 to 112 s each on 16 vCPUs (AMD EPYC).", "r²SCAN+rVV10 points that relax a cluster, with the search for lower states, in the DFT code (61 atoms): 17 s on one H100.", "PBEsol points that relax a cluster, with the search for lower states, in the DFT code (61 atoms): 16 s on one H100.", "rev-vdW-DF2 points that relax a cluster, with the search for lower states, in the DFT code (61 atoms): 28 s on one H100.", "HSE06+D3(BJ) single point of a cluster on its slab, with the search for lower states, in the DFT code (61 atoms): 45 s on one H100.", "r²SCAN+rVV10 single point of a clean slab, with the search for lower states, in the DFT code (60 atoms): 84 s on 16 vCPUs (AMD EPYC).", "r²SCAN+rVV10 states of a free atom in the DFT code (1 atoms): 40 s on 8 vCPUs (AMD EPYC).", "r²SCAN+rVV10 relaxation of a bulk metal in the DFT code (2 atoms): 12 s on 8 vCPUs (AMD EPYC).", "r²SCAN+rVV10 single point of a clean slab, for its band edges, in the DFT code (60 atoms): 10 s on one H200.", "PBEsol single point of a clean slab, with the search for lower states, in the DFT code (60 atoms): 40 s on 16 vCPUs (AMD EPYC).", "PBEsol states of a free atom in the DFT code (1 atoms): 14 s on 8 vCPUs (AMD EPYC).", "PBEsol relaxation of a bulk metal in the DFT code (2 atoms): 8 s on 8 vCPUs (AMD EPYC).", "rev-vdW-DF2 single point of a clean slab, with the search for lower states, in the DFT code (60 atoms): 50 s on 16 vCPUs (AMD EPYC).", "rev-vdW-DF2 states of a free atom in the DFT code (1 atoms): 24 s on 8 vCPUs (AMD EPYC).", "rev-vdW-DF2 relaxation of a bulk metal in the DFT code (2 atoms): 9 s on 8 vCPUs (AMD EPYC).", "HSE06+D3(BJ) single point of a clean slab, with the search for lower states, in the DFT code (60 atoms): 35 s on one H200.", "HSE06+D3(BJ) states of a free atom in the DFT code (1 atoms): 29 s on 8 vCPUs (AMD EPYC).", "HSE06+D3(BJ) single point of a clean slab, for its band edges, in the DFT code (60 atoms): 12 s on one H200."]}